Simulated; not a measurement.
{"material": "amorphous Al₆₃Si₂₃Sr₁₄ oxide", "family": "silicate, aluminate and oxynitride glasses", "design": {"Al": 63, "Mg": 0, "Sr": 14, "La": 0, "Y": 0, "Sc": 0, "Ta": 0, "Ti": 0, "nitrogen": 0}, "nominal_atomic_percent": {"Al": 24.75, "Si": 9.04, "Sr": 5.5, "O": 60.71}, "method": "One small cell of this glass, which a learned potential quenched from the melt. r²SCAN in the DFT code relaxed the atoms without spin, in a cell whose volume the potential had set, and HSE06 was run on the result. A gap lies between a cell's highest filled and lowest empty levels at Γ, so tail and defect states count. The formation energy is from the elements' crystals and O₂ and N₂ molecules, with no correction. The quench is many orders of magnitude faster than any real melt's, and the glass has no hydrogen or pores, so a deposited film may be denser or lighter. This composition may crystallise or unmix when it is really melted.", "check_against_measurements": "None of these values has been checked against measurements.", "atoms_in_the_cell": {"Al": 20, "O": 48, "Si": 7, "Sr": 4}, "shows_crystalline_order": false, "formation_energy_ev_per_atom": -3.125, "r2scan_gap_ev": 4.103, "hse06_gap_ev": 5.184, "relaxation": {"converged": true, "steps": 7, "energy_change_ev": -0.072, "largest_force_left_ev_per_angstrom": 0.039}, "structure_from_the_learned_potential": {"cubic_cell_side_angstrom": 10.117, "positions_angstrom": {"Al": [[0.331, 4.037, 4.741], [6.51, 3.474, 0.607], [6.765, 0.668, 9.431], [9.952, 8.473, 5.602], [3.604, 4.801, 1.062], [2.871, 2.334, 9.915], [6.243, 0.131, 6.326], [4.514, 7.654, 7.342], [3.683, 0.428, 6.313], [9.33, 6.178, 3.046], [2.995, 7.289, 0.12], [8.801, 1.433, 1.295], [5.377, 2.801, 7.835], [4.593, 9.95, 1.173], [1.065, 1.276, 7.834], [1.756, 8.771, 8.104], [3.514, 7.226, 2.837], [0.782, 3.126, 2.012], [8.703, 9.427, 8.459], [2.167, 6.732, 5.542]], "O": [[3.385, 8.145, 8.645], [8.794, 3.782, 5.416], [1.334, 5.166, 5.6], [1.244, 7.803, 9.741], [8.281, 0.137, 2.474], [7.575, 5.746, 3.211], [0.361, 1.391, 1.832], [2.511, 0.231, 7.564], [3.82, 5.802, 9.708], [8.458, 0.551, 9.88], [0.233, 9.852, 8.121], [5.012, 6.467, 3.306], [6.272, 2.347, 9.325], [5.489, 0.324, 2.614], [3.479, 0.926, 0.516], [2.804, 0.887, 4.904], [3.579, 6.439, 6.531], [8.975, 3.571, 8.13], [2.668, 6.171, 1.72], [7.551, 4.775, 10.032], [8.216, 5.77, 7.063], [5.085, 1.492, 6.653], [5.859, 9.522, 0.036], [1.394, 2.437, 9.006], [9.649, 3.351, 0.66], [6.633, 7.018, 5.35], [1.207, 7.875, 6.615], [7.207, 0.118, 7.779], [3.751, 8.367, 1.429], [9.631, 7.038, 1.526], [0.069, 4.626, 3.052], [0.31, 10.069, 4.878], [3.89, 3.171, 8.651], [0.825, 2.102, 6.323], [6.202, 7.321, 7.856], [6.854, 8.247, 3.014], [6.559, 3.677, 6.823], [7.421, 2.508, 1.724], [1.028, 2.584, 3.923], [10.068, 5.571, 9.428], [8.522, 8.34, 6.721], [8.686, 7.887, 9.375], [5.188, 4.186, 1.473], [4.81, 9.148, 6.355], [9.682, 7.425, 4.235], [2.391, 3.493, 1.162], [6.957, 0.3, 4.76], [2.442, 7.662, 4.089]], "Si": [[8.116, 4.157, 6.855], [7.401, 7.114, 6.769], [1.245, 1.312, 4.955], [9.057, 4.27, 9.618], [6.498, 6.849, 3.755], [6.895, 9.893, 3.198], [9.902, 7.075, 10.062]], "Sr": [[6.717, 3.253, 3.877], [6.408, 7.071, 0.27], [2.14, 4.708, 7.937], [0.546, 9.198, 2.559]]}}, "structure_relaxed_by_dft": {"cubic_cell_side_angstrom": 10.117, "positions_angstrom": {"Al": [[0.319, 4.024, 4.744], [6.506, 3.46, 0.594], [6.756, 0.653, 9.451], [9.958, 8.481, 5.602], [3.617, 4.803, 1.056], [2.865, 2.326, 9.924], [6.235, 0.103, 6.337], [4.504, 7.629, 7.325], [3.674, 0.421, 6.304], [9.325, 6.184, 3.05], [3.025, 7.296, 0.134], [8.8, 1.412, 1.316], [5.372, 2.798, 7.845], [4.596, 9.968, 1.206], [1.075, 1.282, 7.845], [1.769, 8.774, 8.094], [3.515, 7.214, 2.852], [0.781, 3.127, 1.987], [8.707, 9.438, 8.468], [2.168, 6.715, 5.538]], "O": [[3.388, 8.134, 8.64], [8.771, 3.778, 5.413], [1.331, 5.15, 5.598], [1.26, 7.813, 9.765], [8.286, 0.13, 2.492], [7.569, 5.762, 3.195], [0.372, 1.391, 1.799], [2.519, 0.242, 7.576], [3.892, 5.831, 9.728], [8.454, 0.552, 9.883], [0.239, 9.855, 8.12], [5.006, 6.434, 3.334], [6.25, 2.323, 9.332], [5.506, 0.376, 2.628], [3.477, 0.928, 0.531], [2.796, 0.887, 4.899], [3.583, 6.406, 6.521], [8.953, 3.574, 8.13], [2.687, 6.173, 1.716], [7.532, 4.77, 10.015], [8.23, 5.769, 7.038], [5.083, 1.479, 6.666], [5.854, 9.513, 0.066], [1.397, 2.442, 9.012], [9.64, 3.386, 0.658], [6.644, 7.03, 5.334], [1.217, 7.871, 6.61], [7.192, 0.096, 7.801], [3.763, 8.376, 1.461], [9.641, 7.03, 1.527], [0.059, 4.629, 3.06], [0.322, 10.07, 4.886], [3.884, 3.173, 8.653], [0.841, 2.114, 6.339], [6.205, 7.317, 7.829], [6.808, 8.255, 2.982], [6.547, 3.703, 6.855], [7.426, 2.5, 1.711], [1.021, 2.577, 3.929], [10.06, 5.587, 9.408], [8.519, 8.348, 6.719], [8.708, 7.905, 9.386], [5.188, 4.148, 1.481], [4.785, 9.133, 6.347], [9.674, 7.432, 4.238], [2.395, 3.506, 1.141], [6.962, 0.226, 4.783], [2.443, 7.664, 4.097]], "Si": [[8.106, 4.156, 6.85], [7.413, 7.114, 6.75], [1.241, 1.321, 4.973], [9.048, 4.285, 9.613], [6.496, 6.867, 3.738], [6.892, 9.892, 3.209], [9.921, 7.08, 10.064]], "Sr": [[6.631, 3.347, 3.773], [6.417, 7.073, 0.226], [2.148, 4.689, 7.921], [0.584, 9.21, 2.559]]}}, "run_times": ["a learned potential's quench at 7 K/ps in LAMMPS, 4 melts to a run, 4 runs (397 to 402 atoms): 3,477 to 3,517 s each on 4 vCPUs (AMD EPYC).", "a learned potential's quench of 6 small cells in LAMMPS (79 atoms): 231 s on 4 vCPUs (AMD EPYC).", "r²SCAN relaxation, 6 runs (79 to 82 atoms): 19 to 136 s each on 16 vCPUs (AMD EPYC, Intel Xeon).", "r²SCAN single point, 6 runs (79 to 82 atoms): 5 to 24 s each on 16 vCPUs (AMD EPYC, Intel Xeon).", "HSE06 single point, 6 runs (79 to 82 atoms): 10 to 67 s each on 16 vCPUs (AMD EPYC, Intel Xeon)."]}